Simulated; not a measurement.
{"material": "amorphous La₄₉Si₄₅Ti₆ oxide", "family": "silicate, aluminate and oxynitride glasses", "design": {"Al": 0, "Mg": 0, "Sr": 0, "La": 49, "Y": 0, "Sc": 0, "Ta": 0, "Ti": 6, "nitrogen": 0}, "nominal_atomic_percent": {"La": 17.79, "Si": 16.33, "Ti": 2.18, "O": 63.7}, "method": "One small cell of this glass, which a learned potential quenched from the melt. r²SCAN in the DFT code relaxed the atoms without spin, in a cell whose volume the potential had set, and HSE06 was run on the result. A gap lies between a cell's highest filled and lowest empty levels at Γ, so tail and defect states count. The formation energy is from the elements' crystals and O₂ and N₂ molecules, with no correction. The quench is many orders of magnitude faster than any real melt's, and the glass has no hydrogen or pores, so a deposited film may be denser or lighter. This composition may crystallise or unmix when it is really melted.", "check_against_measurements": "None of these values has been checked against measurements.", "atoms_in_the_cell": {"La": 14, "O": 51, "Si": 13, "Ti": 2}, "shows_crystalline_order": false, "formation_energy_ev_per_atom": -3.352, "r2scan_gap_ev": 4.208, "hse06_gap_ev": 5.414, "relaxation": {"converged": true, "steps": 8, "energy_change_ev": -0.144, "largest_force_left_ev_per_angstrom": 0.038}, "structure_from_the_learned_potential": {"cubic_cell_side_angstrom": 10.553, "positions_angstrom": {"La": [[9.291, 6.066, 6.741], [7.635, 2.994, 9.125], [7.293, 1.395, 5.371], [5.676, 6.609, 3.432], [1.218, 3.16, 9.658], [2.909, 1.143, 6.2], [6.219, 9.523, 0.904], [2.347, 1.089, 2.418], [9.851, 9.87, 7.52], [0.195, 7.397, 0.612], [1.601, 8.486, 4.627], [2.593, 9.484, 9.027], [2.182, 4.572, 4.991], [4.172, 5.097, 10.442]], "O": [[0.539, 1.488, 0.589], [0.241, 9.656, 10.006], [6.017, 6.426, 0.104], [5.26, 3.279, 9.256], [1.601, 9.607, 6.952], [5.77, 1.056, 10.47], [8.397, 10.342, 3.982], [1.837, 4.974, 0.626], [9.448, 7.159, 3.005], [7.581, 6.948, 5.009], [3.529, 10.016, 0.797], [1.655, 3.394, 2.83], [8.87, 2.16, 3.116], [9.039, 0.952, 9.426], [9.32, 1.474, 6.405], [7.145, 10.287, 7.013], [9.819, 8.458, 5.504], [6.19, 8.753, 9.212], [9.046, 0.036, 1.408], [7.95, 4.758, 3.011], [3.819, 6.869, 5.205], [1.083, 2.665, 5.7], [10.274, 5.037, 1.949], [1.698, 8.681, 2.191], [3.248, 7.278, 7.815], [2.36, 4.976, 8.586], [0.35, 0.347, 3.36], [3.892, 0.923, 8.532], [6.994, 8.468, 2.896], [1.866, 5.991, 3.13], [1.253, 6.204, 6.434], [8.051, 5.419, 8.799], [3.959, 2.345, 3.867], [3.297, 2.451, 0.079], [8.0, 7.94, 7.766], [5.209, 5.6, 7.099], [10.0, 5.094, 4.68], [5.427, 8.275, 6.761], [2.899, 10.324, 4.42], [0.933, 1.501, 7.931], [8.518, 7.749, 0.126], [10.033, 3.693, 7.732], [7.903, 3.233, 0.806], [0.634, 7.122, 8.743], [4.407, 8.006, 2.122], [3.836, 3.366, 6.516], [4.738, 4.529, 2.264], [5.359, 4.396, 4.739], [6.581, 3.228, 6.727], [2.732, 7.644, 0.038], [6.444, 2.637, 3.089]], "Si": [[7.837, 3.22, 2.379], [9.405, 5.53, 3.265], [4.555, 1.853, 9.738], [3.093, 8.526, 1.374], [9.395, 0.586, 2.95], [5.253, 4.096, 6.399], [4.433, 7.0, 6.679], [0.016, 2.403, 6.889], [9.992, 0.41, 0.07], [1.827, 6.357, 7.955], [6.654, 8.895, 7.649], [1.366, 4.802, 2.146], [5.025, 3.429, 3.397]], "Ti": [[8.419, 8.286, 4.153], [7.383, 6.956, 9.574]]}}, "structure_relaxed_by_dft": {"cubic_cell_side_angstrom": 10.553, "positions_angstrom": {"La": [[9.255, 6.076, 6.743], [7.611, 2.982, 9.128], [7.329, 1.395, 5.347], [5.672, 6.594, 3.392], [1.147, 3.178, 9.707], [2.886, 1.155, 6.221], [6.208, 9.538, 0.904], [2.334, 1.097, 2.409], [9.864, 9.859, 7.555], [0.217, 7.424, 0.615], [1.573, 8.515, 4.63], [2.672, 9.458, 9.019], [2.15, 4.584, 5.005], [4.158, 5.109, 10.408]], "O": [[0.526, 1.462, 0.625], [0.254, 9.66, 10.002], [5.973, 6.491, 0.087], [5.256, 3.272, 9.249], [1.61, 9.63, 6.932], [5.744, 1.071, 10.512], [8.362, 10.332, 3.976], [1.839, 5.022, 0.621], [9.46, 7.13, 3.025], [7.562, 6.933, 5.016], [3.543, 10.026, 0.791], [1.691, 3.419, 2.83], [8.913, 2.144, 3.121], [9.021, 0.925, 9.452], [9.31, 1.467, 6.445], [7.095, 10.298, 6.995], [9.776, 8.449, 5.532], [6.105, 8.804, 9.208], [9.057, 0.003, 1.427], [7.983, 4.735, 2.997], [3.824, 6.866, 5.183], [1.053, 2.662, 5.697], [10.296, 5.024, 1.949], [1.697, 8.714, 2.166], [3.261, 7.246, 7.792], [2.329, 4.961, 8.565], [0.337, 0.288, 3.406], [3.915, 0.903, 8.532], [7.016, 8.418, 2.89], [1.866, 6.015, 3.139], [1.215, 6.228, 6.442], [8.055, 5.419, 8.859], [4.009, 2.305, 3.821], [3.268, 2.442, 0.067], [7.95, 7.942, 7.806], [5.264, 5.613, 7.044], [9.998, 5.075, 4.691], [5.418, 8.283, 6.752], [2.874, 10.339, 4.421], [0.919, 1.528, 7.956], [8.505, 7.752, 0.128], [10.009, 3.708, 7.722], [7.988, 3.202, 0.802], [0.672, 7.156, 8.762], [4.41, 8.054, 2.164], [3.852, 3.391, 6.487], [4.762, 4.519, 2.225], [5.381, 4.39, 4.694], [6.607, 3.249, 6.71], [2.77, 7.641, 0.067], [6.478, 2.625, 3.057]], "Si": [[7.882, 3.197, 2.367], [9.428, 5.5, 3.266], [4.539, 1.853, 9.744], [3.105, 8.551, 1.381], [9.397, 0.551, 2.967], [5.277, 4.101, 6.354], [4.444, 6.99, 6.654], [0.006, 2.414, 6.904], [9.986, 0.398, 0.085], [1.819, 6.353, 7.947], [6.624, 8.914, 7.669], [1.389, 4.829, 2.15], [5.05, 3.415, 3.361]], "Ti": [[8.405, 8.235, 4.145], [7.375, 6.951, 9.591]]}}, "run_times": ["a learned potential's quench at 7 K/ps in LAMMPS, 4 melts to a run, 4 runs (397 to 402 atoms): 2,905 to 3,108 s each on 4 vCPUs (AMD EPYC).", "a learned potential's quench of 6 small cells in LAMMPS (80 atoms): 340 s on 4 vCPUs (AMD EPYC).", "r²SCAN relaxation, 6 runs (77 to 80 atoms): 44 to 117 s each on 16 vCPUs (Intel Xeon).", "r²SCAN single point, 6 runs (77 to 80 atoms): 9 to 20 s each on 16 vCPUs (Intel Xeon).", "HSE06 single point, 6 runs (77 to 80 atoms): 23 to 45 s each on 16 vCPUs (Intel Xeon)."]}